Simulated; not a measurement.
{"title": "Ordered monolayers of R–SH (R = octadecyl) on bare θ-TaN(0001), ending in Ta", "method": "Plane-wave PAW DFT in VASP 6.6.1, at 0 K with no vibrations. rev-vdW-DF2 relaxed the structures, and r²SCAN+rVV10, optB88-vdW and BEEF-vdW are single points on those. The three vdW-DFs use VASP's recommended PAW datasets at 500 eV, and r²SCAN+rVV10 harder ones at 600 eV. The single points have real-space projectors, a dipole correction and on a metal a finer mesh of k-points than the relaxations. Smearing is Gaussian, of 0.15 eV on a metal and otherwise 0.03, and energies are extrapolated to none. At each density, rigid molecules with extended chains were packed from random starts, the learned potential PET-MAD-S with D3 relaxed and varied the best of those, and DFT relaxed the lowest few. The free molecule is the lowest of up to four conformers, with its chain extended.", "known_errors": "This kind of calculation missed our marks against measured monolayers, each of which was compared at its measured density, or else at the one with the lowest energy per molecule. For 33 layers the change of work function was off by 0.5 to 0.6 eV (69 to 87%, by the functional), mostly too negative, which is about as poor as guessing one value. Only 8 of those were measured from a clean face, and there rev-vdW-DF2 was off by 0.4 eV (56%). The tilts of 22 were off by 23° (109%), mostly too large. The thicknesses of 13 were off by 18%, and the densities of 18 by 19%, both mostly too small. The energies are unchecked. A second, harder search of 55 random layers found a packing over 0.1 eV lower for 3 of them, by up to 0.3 eV (16%). It moved their changes of work function, which depend strongly on the packing, by about 0.14 eV (12%) on average, and by up to 1.6 eV. Finer k-points moved 16 layers' energies by at most 0.02 eV (0.3% on average). The layer is a perfect crystal with at most three molecules in its cell, on a flat face. So small a cell can space the heads unevenly, which overstates a layer's crowding. A real layer has disordered chains, domains and pinholes, and may rebuild the face, as thiolates do on Cu, Ag and Au by binding adatoms. The search started from the stated form of the head, with acidic protons free to move, so another form may be lower. No barrier to forming the layer, or to its falling apart, was calculated. The energies leave out the entropy that a gas loses on binding, and any solvent, so they don't by themselves say which density forms. ", "face": {"name": "bare θ-TaN(0001), ending in Ta", "made": "The slab was cut from the bulk crystal, with 7 atomic layers, and Ta outermost on both sides. The lowest 3 are held at the bulk's places. It keeps the lattice constants of r²SCAN+rVV10, and was relaxed again in each layer's own cell.", "caveat": "θ-TaN has the structure of WC, and isn't the usual hexagonal phase, ε. Barrier films are mostly cubic or amorphous.", "known_error": "The values are for the face as it was prepared, unless a doubt says otherwise."}, "molecule": {"formula": "C₁₈H₃₈S", "smiles": "SCCCCCCCCCCCCCCCCCC", "R": "octadecyl"}, "equation": "R–SH → RS* + ½ H₂", "notation": "* marks what is on the face, and a negative energy is downhill from the clean face and the gas. A tilt is from the face's normal, and the thickness runs from the clean face's highest atom to each molecule's highest, both other than H, and is averaged over the cell's molecules. The change of work function is that of the vacuum level over the face, against that under the slab.", "layers": [{"molecules_per_nm²": 5.38, "area_per_molecule_Å²": 18.6, "molecules_in_the_cell": 2, "k_points": "6×9", "energy_per_area_in_rev-vdW-DF2_eV_per_nm²": -22.3, "work_function_of_the_clean_slab_eV": {"rev-vdW-DF2": 5.27, "r²SCAN+rVV10": 5.24, "optB88-vdW": 5.26, "BEEF-vdW": 5.25}, "tilt_of_each_tail_degrees": [26, 26], "thickness_Å": 22.8, "gauche_bonds_within_the_cell's_tails": 0, "each_molecule's_bonds_to_the_face_Å": ["S–Ta 2.44, S–Ta 2.52, S–Ta 2.83"], "packings_relaxed_with_the_potential": 80, "DFT's_other_packings_above_it_eV_per_molecule": [0.05, 0.07]}, {"molecules_per_nm²": 4.48, "area_per_molecule_Å²": 22.3, "molecules_in_the_cell": 1, "k_points": "9×9", "energy_per_area_in_rev-vdW-DF2_eV_per_nm²": -19.9, "work_function_of_the_clean_slab_eV": {"rev-vdW-DF2": 5.3, "r²SCAN+rVV10": 5.25, "optB88-vdW": 5.27, "BEEF-vdW": 5.26}, "tilt_of_each_tail_degrees": [41], "thickness_Å": 19.5, "gauche_bonds_within_the_cell's_tails": 0, "packings_relaxed_with_the_potential": 55, "DFT's_other_packings_above_it_eV_per_molecule": [0.02, 0.1]}, {"molecules_per_nm²": 3.84, "area_per_molecule_Å²": 26.0, "molecules_in_the_cell": 2, "k_points": "4×8", "energy_per_area_in_rev-vdW-DF2_eV_per_nm²": -17.1, "work_function_of_the_clean_slab_eV": {"rev-vdW-DF2": 5.26, "r²SCAN+rVV10": 5.24, "optB88-vdW": 5.26, "BEEF-vdW": 5.25}, "tilt_of_each_tail_degrees": [49, 49], "thickness_Å": 17.3, "gauche_bonds_within_the_cell's_tails": 0, "packings_relaxed_with_the_potential": 80, "DFT's_other_packings_above_it_eV_per_molecule": [0.0]}], "between_the_densities": {"molecules_per_nm²_with_the_lowest_energy_per_molecule": {"rev-vdW-DF2": 3.84, "r²SCAN+rVV10": 3.84, "optB88-vdW": 4.48, "BEEF-vdW": 3.84}, "one_density_is_within_0.05_eV_of_the_lowest_in_every_method": true, "note": "An added molecule's energy is a small difference between two layers, which magnifies their errors several times."}, "structure_of_one_layer": {"molecules_per_nm²": 4.48, "cell_Å": [[2.537, 4.395, 0.0], [-5.075, 0.0, 0.0], [0.0, 0.0, 54.0]], "atoms_Å": ["Ta -2.54 1.47 1.00 held", "N -1.69 2.93 2.44 held", "Ta -2.54 1.47 3.88 held", "N -1.69 2.93 5.33", "Ta -2.54 1.47 6.78", "N -1.69 2.93 8.24", "Ta -2.57 1.43 9.67", "Ta 0.00 0.00 1.00 held", "N 0.85 1.47 2.44 held", "Ta 0.00 0.00 3.88 held", "N 0.85 1.46 5.33", "Ta 0.00 -0.00 6.78", "N 0.84 1.46 8.21", "Ta -0.01 0.02 9.69", "Ta 0.00 2.93 1.00 held", "N -1.69 0.00 2.44 held", "Ta 0.00 2.93 3.88 held", "N -1.69 -0.00 5.33", "Ta 0.00 2.93 6.78", "N -1.68 0.00 8.20", "Ta 0.05 2.94 9.67", "S -6.60 2.67 11.53", "C -7.46 4.06 12.46", "C -8.33 3.43 13.55", "C -9.14 4.47 14.31", "C -9.94 3.87 15.47", "C -10.83 4.89 16.18", "C -11.56 4.33 17.39", "C -12.49 5.33 18.06", "C -13.16 4.79 19.33", "C -14.12 5.79 19.97", "C -14.76 5.27 21.26", "C -15.72 6.27 21.91", "C -16.33 5.77 23.21", "C -17.30 6.76 23.86", "C -17.88 6.26 25.18", "C -18.84 7.26 25.82", "C -19.41 6.79 27.16", "C -20.36 7.80 27.80", "C -20.91 7.35 29.15", "H -6.67 4.72 12.84", "H -8.16 4.67 11.81", "H -7.68 2.87 14.24", "H -9.02 2.70 13.07", "H -9.82 4.98 13.60", "H -8.47 5.26 14.71", "H -9.25 3.41 16.20", "H -10.57 3.04 15.08", "H -10.21 5.76 16.49", "H -11.56 5.30 15.46", "H -12.14 3.43 17.09", "H -10.81 3.96 18.13", "H -13.26 5.66 17.34", "H -11.91 6.24 18.32", "H -13.71 3.86 19.08", "H -12.39 4.50 20.06", "H -14.91 6.06 19.25", "H -13.58 6.73 20.19", "H -15.29 4.33 21.06", "H -13.96 5.01 21.99", "H -15.19 7.22 22.10", "H -16.53 6.52 21.19", "H -16.86 4.81 23.03", "H -15.52 5.53 23.93", "H -18.12 6.98 23.15", "H -16.77 7.72 24.03", "H -17.06 6.04 25.88", "H -18.41 5.30 25.01", "H -18.32 8.23 25.97", "H -19.68 7.47 25.13", "H -19.94 5.83 27.03", "H -18.58 6.58 27.86", "H -21.20 8.00 27.11", "H -19.83 8.77 27.92", "H -21.60 8.10 29.58", "H -20.10 7.20 29.88", "H -21.46 6.40 29.06"]}, "run_times": ["rev-vdW-DF2 relaxation of a molecule in VASP, with the learned potential PET-MAD-S choosing the steps, 2 runs (57 atoms): 484 to 577 s each on 32 vCPUs (AMD EPYC).", "single points of a molecule in VASP, in rev-vdW-DF2, optB88-vdW, BEEF-vdW (57 atoms): 556 s on 32 vCPUs (AMD EPYC).", "single points of a molecule in VASP, in r²SCAN+rVV10 (57 atoms): 564 s on 32 vCPUs (AMD EPYC).", "rev-vdW-DF2 relaxation of a molecule in VASP, with the learned potential PET-MAD-S choosing the steps (2 atoms): 160 s on 8 vCPUs (AMD EPYC).", "single points of a molecule in VASP, in rev-vdW-DF2, optB88-vdW, BEEF-vdW (2 atoms): 206 s on 8 vCPUs (AMD EPYC).", "single points of a molecule in VASP, in r²SCAN+rVV10 (2 atoms): 183 s on 8 vCPUs (AMD EPYC).", "search over packings with the learned potential PET-MAD-S and D3, 2 runs (147 to 161 atoms): 594 to 757 s each on 32 vCPUs (AMD EPYC, Intel Xeon).", "rev-vdW-DF2 relaxation in VASP, with the learned potential PET-MAD-S choosing the steps, 10 runs (77 to 161 atoms): 1,833 to 15,447 s each on 32 vCPUs (AMD EPYC, Intel Xeon).", "rev-vdW-DF2 relaxation in VASP, with the learned potential PET-MAD-S choosing the steps, 7 runs (21 to 49 atoms): 1,204 to 5,455 s each on 16 vCPUs (AMD EPYC, Intel Xeon).", "single points in VASP, in rev-vdW-DF2, optB88-vdW, BEEF-vdW, 3 runs (77 to 161 atoms): 2,144 to 6,434 s each on 32 vCPUs (AMD EPYC).", "single points in VASP, in r²SCAN+rVV10, 6 runs (21 to 161 atoms): 2,111 to 10,497 s each on 32 vCPUs (AMD EPYC, Intel Xeon).", "single points in VASP, in rev-vdW-DF2, with spin, 3 runs (77 to 161 atoms): 1,510 to 2,321 s each on 32 vCPUs (AMD EPYC).", "single points in VASP, in rev-vdW-DF2, optB88-vdW, BEEF-vdW, 3 runs (21 to 49 atoms): 3,241 to 8,301 s each on 16 vCPUs (AMD EPYC, Intel Xeon).", "search over packings with the learned potential PET-MAD-S and D3 (77 atoms): 240 s on 16 vCPUs (Intel Xeon)."]}